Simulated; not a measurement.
{"formula": "Ru2Sb2O7", "space_group": "Fd-3m", "property": "orbital make-up of the electronic states", "method": {"name": "r²SCAN, with Löwdin's projections of the states", "program": "our DFT code", "known_error": "In our tests on 61 crystals, our DFT code and VASP agreed within 0.05 eV on a centre and 1 point on a share nine times in ten, but another choice of orbitals often changes a share by 10 to 60% of itself, and typically moves a centre by 0.1 eV, or by 0.3 for an early metal's d and 0.7 for a metal's p."}, "notes": ["Our DFT code projects the states on free atoms' orbitals, made orthogonal by Löwdin's method, and our own script averages over energy, so counts and shares are approximate.", "A shell's centre is the mean energy of the middle 80% of its filled states, over all its element's atoms, and its marks are the means around their 10% and 90% points. Its count includes its share of the bonds, so a formally empty shell has one too.", "What a shell has below the lowest energy that is counted, as in the 2s bands of N, O and F, is left out, so its count can be short.", "Energies are from the valence-band top, and states are counted down to −12 eV, or −17 for Sb 5s. A shell may have gaps between its marks, so its centre is a mean and needn't be a level. Weight in a distant band can pull a mark far out, and the centre too.", "The shares of the highest filled and the lowest empty state are means over any states that are degenerate with them. Those within 0.3 eV can differ, since a flatter band nearby can outweigh that state.", "The rest of the states lies in shells that aren't named, such as most elements' outer s, or in no orbital, as between the atoms. Most metals' empty p shells aren't projected on, so their neighbours' counts and shares take in part of that weight.", "These states are calculated without spin–orbit coupling, which would split Sb 5p."], "caution": "The crystal's structure or ground state is in some doubt; see the notes after the results.", "structure": {"origin_choice": 2, "cell": {"a": 10.075}, "sites": [["Ru", "16c", 0, 0, 0], ["Sb", "16d", 0.5, 0.5, 0.5], ["O", "8b", 0.375, 0.375, 0.375], ["O", "48f", 0.3368, 0.125, 0.125]], "relaxed_in": "r²SCAN", "starting_structure": "a guess, made by putting other elements into another crystal's structure, and relaxing or resizing it with learned potentials"}, "values": {"filled_shells": {"Ru 4d": {"electrons_per_atom": 6.1, "centre_eV": -2.47, "lower_mark_eV": -7.1, "upper_mark_eV": -0.1}, "Sb 5s": {"electrons_per_atom": 1.6, "centre_eV": -7.72, "lower_mark_eV": -10.7, "upper_mark_eV": -1.7}, "Sb 5p": {"electrons_per_atom": 1.4, "centre_eV": -5.52, "lower_mark_eV": -7.9, "upper_mark_eV": -0.4}, "O 2p": {"electrons_per_atom": 4.9, "centre_eV": -4.97, "lower_mark_eV": -7.8, "upper_mark_eV": -2.5}}, "shares_within_0.3_eV_of_the_valence_band_top_percent": {"Ru 4d": 76, "O 2p": 15, "Sb 5p": 6, "the rest": 2}, "shares_within_0.3_eV_of_the_conduction_band_bottom_percent": {"Ru 4d": 51, "O 2p": 37, "Sb 5s": 9, "Sb 5p": 1, "the rest": 2}, "shares_of_the_highest_filled_state_percent": {"Ru 4d": 77, "O 2p": 13, "Sb 5p": 8, "the rest": 2}, "shares_of_the_lowest_empty_state_percent": {"Ru 4d": 53, "O 2p": 36, "Sb 5s": 5, "the rest": 7}}, "ground_state": {"method": "r²SCAN", "program": "our DFT code", "energy_above_hull_meV_per_atom": 147, "magnetic_order": "none"}, "notes_on_the_results": {"notes": ["The remaining notes are on the crystal's structure and ground state.", "In r²SCAN, a gap as narrow as this crystal's is often half the real one, or less."]}, "run_times": {"this_property": ["Our DFT code, r²SCAN single point with density of states (22 atoms, 5×5×5 k-mesh, 10×10×10 k-mesh for the density of states): 16 s on 16 vCPUs (AMD EPYC)."]}}